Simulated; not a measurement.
{"formula": "KLuSiS4", "space_group": "P2_1", "property": "orbital make-up of the electronic states", "method": {"name": "r²SCAN, with Löwdin's projections of the states", "program": "our DFT code", "known_error": "In our tests on 61 crystals, our DFT code and VASP agreed within 0.05 eV on a centre and 1 point on a share nine times in ten, but another choice of orbitals often changes a share by 10 to 60% of itself, and typically moves a centre by 0.1 eV, or by 0.3 for an early metal's d and 0.7 for a metal's p."}, "notes": ["Our DFT code projects the states on free atoms' orbitals, made orthogonal by Löwdin's method, and our own script averages over energy, so counts and shares are approximate.", "A shell's centre is the mean energy of the middle 80% of its filled states, over all its element's atoms, and its marks are the means around their 10% and 90% points. Its count includes its share of the bonds, so a formally empty shell has one too.", "Energies are from the valence-band top, and states are counted down to −12 eV, or −17 for K 3p, Lu 5d, Si 3p and S 3p. A shell may have gaps between its marks, so its centre is a mean and needn't be a level. Weight in a distant band can pull a mark far out, and the centre too.", "The shares of the highest filled and the lowest empty state are means over any states that are degenerate with them. Those within 0.3 eV can differ, since a flatter band nearby can outweigh that state.", "The rest of the states lies in shells that aren't named, such as most elements' outer s, or in no orbital, as between the atoms. Most metals' empty p shells aren't projected on, so their neighbours' counts and shares take in part of that weight.", "The d shell of Lu is wide enough to take in part of the neighbours' states, so its weight in the filled states can be too high.", "r²SCAN puts Lu's filled 4f levels too high, so their centre is too shallow.", "These states are calculated without spin–orbit coupling, which would split Lu 4f.", "The remaining notes are on the crystal's structure and ground state.", "The gap in r²SCAN is typically 20 to 30% too narrow, by our tests."], "caution": "The crystal's structure or ground state is in some doubt; see the notes after the results.", "structure": {"cell": {"a": 6.319, "b": 6.575, "c": 8.564, "beta": 107.51}, "sites": [["K", "2a", 0.2345, 0, 0.4362], ["Lu", "2a", 0.2697, 0.0218, 0.9506], ["Si", "2a", 0.2776, 0.4831, 0.1717], ["S", "2a", 0.0718, 0.4245, 0.9306], ["S", "2a", 0.078, 0.4846, 0.3279], ["S", "2a", 0.4781, 0.7505, 0.783], ["S", "2a", 0.4786, 0.7485, 0.1965]], "relaxed_in": "r²SCAN", "starting_structure": "a guess, made by putting other elements into another crystal's structure, and relaxing or resizing it with learned potentials"}, "values": {"filled_shells": {"K 3p": {"electrons_per_atom": 6.0, "centre_eV": -12.87, "lower_mark_eV": -13.0, "upper_mark_eV": -12.7}, "Lu 5d": {"electrons_per_atom": 1.8, "centre_eV": null, "lower_mark_eV": null, "upper_mark_eV": -0.7}, "Lu 4f": {"electrons_per_atom": 14.0, "centre_eV": -3.88, "lower_mark_eV": -4.0, "upper_mark_eV": -3.8}, "Si 3p": {"electrons_per_atom": 2.2, "centre_eV": null, "lower_mark_eV": null, "upper_mark_eV": -2.7}, "S 3p": {"electrons_per_atom": 4.8, "centre_eV": -1.91, "lower_mark_eV": -4.5, "upper_mark_eV": -0.4}}, "shares_within_0.3_eV_of_the_valence_band_top_percent": {"S 3p": 94, "Lu 5d": 3, "Lu 4f": 1, "the rest": 2}, "shares_within_0.3_eV_of_the_conduction_band_bottom_percent": {"Lu 5d": 59, "S 3p": 12, "Si 3p": 4, "the rest": 26}, "shares_of_the_highest_filled_state_percent": {"S 3p": 96, "Lu 5d": 2, "Lu 4f": 1, "the rest": 2}, "shares_of_the_lowest_empty_state_percent": {"Lu 5d": 60, "S 3p": 13, "Si 3p": 4, "the rest": 24}}, "ground_state": {"method": "r²SCAN", "program": "our DFT code", "energy_above_hull_meV_per_atom": 0, "magnetic_order": "none"}, "notes_on_the_results": {"notes": ["Part of Lu 5d lies far down, among the s bands, which pull its lower mark down to −12.1 eV, and can pull its centre too, which comes out at −3.66 eV, so neither is given as a value.", "Part of Si 3p lies far down, among the s bands, which pull its lower mark down to −12.1 eV, and can pull its centre too, which comes out at −6.58 eV, so neither is given as a value.", "The highest energy at which K 3p holds most of the states is −12.76 eV, and the next band begins 0.45 eV above that.", "The remaining notes are on the crystal's structure and ground state.", "Learned potentials relaxed some other structures of this formula and put them higher, and DFT didn't calculate them, so one may still be lower."]}, "run_times": {"this_property": ["Our DFT code, r²SCAN single point with density of states (14 atoms, 48 k-points, 567-point k-mesh for the density of states): 86 s on 16 vCPUs (Intel Xeon)."]}}